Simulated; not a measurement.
{"series": "Local modes of Ga_As–Li_i in zinc-blende GaAs, by charge", "what_changes": "the charge", "about": "These values are gathered from the members' own records, and the series may have further members that aren't given here. A pair of members is compared in the methods that have both. The methods disagree on it if two put it in opposite orders, each by more than any stated margin, and it's otherwise too close to tell if one is within that margin. Signs are counted likewise. A percentage is null where the mean size is within the margin. Agreement between methods doesn't show that they're right.", "quantities": [{"quantity": "the harmonic wavenumber of the highest local vibrational mode of the defect's light atoms and their neighbours, in cm⁻¹", "methods_and_checks": ["Plane-wave PAW DFT in VASP, by finite displacements, in cells of 64 to 224 sites. Each method relaxes the defect itself, on one fixed lattice. A mode counts as local only outside the host's phonon bands, so a defect with none may still vibrate faster than one whose mode lies in a gap between them. Another method's value is for the mode that is highest in r²SCAN, though it may not be that method's own highest. It's r²SCAN's value times their ratio, which may be from a smaller cell or fewer k-points. A small v is a vacancy. For modes of heavier atoms, r²SCAN passed a check against 45 measured lines in semiconductors, with none in an oxide. It found no mode for one. Its harmonic values of the rest were 2.0% off on average and 9% at worst, and its changes between defects in one host were 8% off, with the right sign in 269 of the 270 that were over 3%. HSE06 was about 2% off, and PBEsol and RPBE 3 to 4% too low."], "members": [{"member": "-1", "note": "In r²SCAN it lies 46% above the host's phonon bands. The light atom with the largest share is Li (85%), which is nearest to Ga at 2.43 Å and As at 2.55 Å.", "r²SCAN": 416.0, "HSE06": 418.0, "PBEsol": 412.0, "RPBE": 418.0}, {"member": "0", "note": "In r²SCAN it lies 39% above the host's phonon bands. The light atom with the largest share is Li (86%), which is nearest to Ga at 2.49 Å and As at 2.54 Å. A small gap between its levels may soften it.", "r²SCAN": 398.0, "HSE06": 398.0, "PBEsol": 389.0, "RPBE": 394.0}], "agreement": {"margin": 10.0, "all methods": {"on_each_member's_sign": {"agree": 2, "disagree": 0}, "on_each_pair's_order": {"agree": 1, "disagree": 0}}, "HSE06 against r²SCAN": {"on_each_member's_sign": {"agree": 2, "disagree": 0}, "on_each_pair's_order": {"agree": 1, "disagree": 0}, "mean_difference": 1.0, "mean_absolute_difference_as_percent_of_the_mean_size": 0.2, "mean_absolute_difference_in_changes_between_members_as_percent_of_their_mean_size": 11.1}, "PBEsol against r²SCAN": {"on_each_member's_sign": {"agree": 2, "disagree": 0}, "on_each_pair's_order": {"agree": 1, "disagree": 0}, "mean_difference": -6.5, "mean_absolute_difference_as_percent_of_the_mean_size": 1.6, "mean_absolute_difference_in_changes_between_members_as_percent_of_their_mean_size": 27.8}, "RPBE against r²SCAN": {"on_each_member's_sign": {"agree": 2, "disagree": 0}, "on_each_pair's_order": {"agree": 1, "disagree": 0}, "mean_difference": -1.0, "mean_absolute_difference_as_percent_of_the_mean_size": 0.7, "mean_absolute_difference_in_changes_between_members_as_percent_of_their_mean_size": 33.3}}}]}